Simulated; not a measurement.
{"reaction": "CH3CH2OH + SiH(OSiH3)3 → H2 + Si(OSiH3)3(OCH2CH3)", "site": "SiH(OSiH3)3 stands for a hydride. The surface is silica.", "what": "Exchange. It breaks H–O and Si–H, and makes H–H and Si–O.", "about": "In area-selective deposition, unwanted growth often starts at a few sites or flaws of the surface that should stay bare. This is one first reaction at such a site, of a precursor, a fragment of one, an inhibitor, a co-reactant or a by-product. The second reactant is a small molecule that stands for one site of a surface, and its other groups only cap the bonds that would go on into the solid. It's free in the gas, so it lacks the solid's stiffness, crowding and neighbouring sites, and a cap that bends round and binds can set a value or a trend. Each molecule is taken as a monomer, though some dimerise, as many of Al's do. The entropies and rates are those of two free molecules, so they don't give a chance of sticking to a surface. The reaction was listed by rule, so the same pair may react faster in another way, and its molecules may never have been made. A complex may be held by a cap, and needn't be the lowest. Formulas show which atoms were joined at the start, and no multiple bonds.", "method": {"program": "PySCF 2.15.1, in Gaussian basis sets with density fitting. Elements beyond Kr have scalar-relativistic core potentials, and lighter ones no relativity.", "search": "The learned potential OrbMol-v2 searched each molecule's shapes, conformers and spins. It sought the path from random guesses with the bonds half made, and by drawing the free molecules together, and followed each saddle down on both sides. Isomers of one complex are taken to interconvert freely.", "structures": "The lowest few forms of each molecule and the lowest path's saddles were relaxed in ωB97X-D3(BJ), in def2-TZVP with def2-SVP on C and H. So were that path's intermediates, and the reactants' complex and the deepest one where the potential binds them by over 34 kJ/mol, in one whole spin. That functional also gave the harmonic vibrations (by finite differences), the dipoles, the Mayer bond orders and the Hirshfeld charges, whose free atoms are spherical, spin-restricted Hartree–Fock ones.", "energies": "Single points on those structures in def2-TZVPD, with no counterpoise correction. ωB97M-V is the main method, and each molecule has the spin that is lowest in it. Open shells are unrestricted, and so is a singlet saddle, pair's complex or molecule with a partly filled d shell, where ωB97X-D3(BJ) finds that lower. Those states were tested for stability only in that functional, from which the others start. The d⁰ molecules of Cr, Ru and Os were tested too, unless a doubt says otherwise, but are taken as open shells only where all four functionals prefer that by 8 kJ/mol or more, since exact exchange favours it. Other singlet molecules are restricted and untested. r²SCAN has no exact exchange, and usually puts barriers too low. Spin–orbit coupling is left out, but for the levels of free O, OH and halogen atoms, which are from separate first-order PBE0 runs in our DFT code.", "thermal_terms": "Ideal gases at 1 bar, of rigid rotors with unscaled harmonic vibrations, each in one conformer. The entropy of modes under about 100 cm⁻¹ is damped by Grimme's formula. All the methods share these terms.", "rates": "Transition-state theory from the free reactants over each saddle, with Eckart's tunnelling. That is in series with their meeting, as hard spheres 5 Å across, and with the products' parting, by detailed balance with such a meeting (or for a single product, with its falling apart at kT/h). They're forward rates, in the limit of high pressure, with any complex in a steady state. An error of 10 kJ/mol changes one eightfold at 300 °C. The shared entropies' error can be tenfold too, and isn't in the spread."}, "known_errors": ["Against measurements on small molecules, ωB97M-V missed three of our five marks. Its reaction enthalpies are off by 7 kJ/mol on average (8%) in 27 cases with no transition metal, which passed, and by 20 (24%) in 14 with one, which missed. Its 16 rates of abstraction are off threefold on average, which passed. Its 12 other rates are off twentyfold, and their changes between like cases by 106%, which missed. The worst are its only two of transition metals: Ti(NMe2)4 with NH3 is ten million times too slow, for no known reason, and Fe(CO)4 with H2, which changes spin, 20,000 times too fast. Its 20 activation energies are off by 7 kJ/mol (42%), which missed. In that order CCSD(T), which lacks that Ti case, is off by 6%, 16%, elevenfold, eightfold and 21%. Four more cases have no calculated rate. Nearly all the rates are of silanes and germanes, and none is of Mo, W, Ru, Rh or Ir, nor of an exchange between centres, a silylation, an addition to an oxo or a transfer of O.", "In 47 random cases with a rate, most of them small, a separate search from other random starts gave one over ten times higher in 1 (2%), by 300,000 times, and over ten times lower in 2.", "DFT refines only the potential's lowest saddle for a stage, unless that fails. ", "No site's model was checked against a measurement on a surface. So a small difference between two sites may be chance."], "molecules": {"CH3CH2OH": {"spin": "singlet", "reacting_bonds": ["H–O 0.96 Å, order 0.98"], "dipole_D": 1.66, "symmetry_number": 1}, "SiH(OSiH3)3": {"spin": "singlet", "reacting_bonds": ["Si–H 1.47 Å, order 0.97"], "charges_e": ["Si +0.56"], "dipole_D": 0.9, "symmetry_number": 3}, "H2": {"spin": "singlet", "reacting_bonds": ["H–H 0.76 Å, order 1.00"], "dipole_D": 0.0, "symmetry_number": 2}, "Si(OSiH3)3(OCH2CH3)": {"spin": "singlet", "reacting_bonds": ["Si–O 1.63 Å, order 1.22"], "charges_e": ["Si +0.60"], "dipole_D": 1.65, "symmetry_number": 1}}, "reaction_enthalpy_at_298_K_kJ_mol": {"ωB97M-V": -114.4, "PW6B95-D3(BJ)": -111.1, "PBE0-D3(BJ)": -106.6, "r²SCAN-D4": -120.0, "range": "13.4 kJ/mol, 12% of their mean size", "signs": "agree"}, "of_which_zero_point_kJ_mol": -18.8, "reaction_entropy_at_298_K_J_mol_K": -48.7, "ωB97M-V_reaction_free_energy_at_1_bar_kJ_mol": {"100 °C": -95.5, "200 °C": -89.9, "300 °C": -84.4, "400 °C": -79.1}, "paths": [{"whole_spin": "singlet", "tries": 224, "path": "The lowest found. A lower one may exist.", "stages": [{"saddle_between": "the reactants' complex and the products' complex, by descents on the potential, whose saddle is like this one", "imaginary_mode_cm-1": "1069i", "enthalpy_over_the_free_reactants_at_298_K_kJ_mol": {"ωB97M-V": 104.9, "PW6B95-D3(BJ)": 106.7, "PBE0-D3(BJ)": 99.1, "r²SCAN-D4": 92.7, "range": "14.0 kJ/mol, 14% of their mean size", "signs": "agree"}, "of_which_zero_point_kJ_mol": -4.5, "entropy_at_298_K_J_mol_K": -189.2, "parting": ["H–O 1.09 Å, order 0.56", "Si–H 1.86 Å, order 0.45"], "forming": ["H–H 1.21 Å, order 0.34", "Si–O 1.79 Å, order 0.77"], "other_bonds_between_the_two": ["H–Si 1.98 Å, order 0.15"], "charge_on_the_first_reactants_atoms_e": 0.22, "structure_Å": "C 0.00 0.00 0.00; H -0.88 -0.46 -0.47; H 0.74 0.20 -0.78; H -0.31 0.95 0.46; C 0.56 -0.95 1.04; H -0.17 -1.19 1.83; H 0.92 -1.88 0.59; O 1.72 -0.39 1.72; H 1.79 0.53 2.30; Si 4.54 -1.89 -0.74; H 5.63 -0.97 -1.18; H 4.03 -2.63 -1.92; H 5.09 -2.86 0.24; O 3.29 -1.05 -0.10; Si 3.25 0.18 1.00; H 2.74 1.28 2.41; O 4.66 -0.08 1.80; Si 5.26 0.59 3.18; H 5.32 2.07 3.07; H 4.44 0.21 4.35; H 6.63 0.05 3.34; O 3.13 1.48 0.02; Si 2.76 3.05 0.38; H 3.72 3.64 1.35; H 1.38 3.15 0.93; H 2.82 3.80 -0.90"}]}], "rates": {"°C": [100, 200, 300, 400], "log10_rate_constant_cm3_per_molecule_and_s": {"ωB97M-V": [-30.6, -27.5, -25.4, -23.8], "PW6B95-D3(BJ)": [-30.9, -27.7, -25.5, -24.0], "PBE0-D3(BJ)": [-29.8, -26.8, -24.8, -23.4], "r²SCAN-D4": [-28.9, -26.1, -24.2, -22.9], "range": [2.0, 1.6, 1.3, 1.1]}, "ωB97M-V_log10_chance_per_collision": [-21.2, -18.1, -16.0, -14.5], "ωB97M-V_limited_at_300_°C_by": "a saddle", "ωB97M-V_tunnelling_factor_at_the_highest_saddle": [2.3, 1.6, 1.4, 1.3]}, "run_times": ["search over shapes, conformers and spins, with the learned potential OrbMol-v2, 4 runs (2 to 24 atoms): 12 to 124 s each on 4 vCPUs (AMD EPYC, Intel Xeon).", "ωB97X-D3(BJ) relaxations and vibrations, and single points in four functionals, in PySCF, 2 runs (2 to 9 atoms): 8 to 112 s each on 4 vCPUs (AMD EPYC, Intel Xeon).", "ωB97X-D3(BJ) relaxations and vibrations, and single points in four functionals, in PySCF (17 atoms): 1,118 s on 8 vCPUs (AMD EPYC).", "ωB97X-D3(BJ) relaxations and vibrations, and single points in four functionals, in PySCF (24 atoms): 2,217 s on 16 vCPUs (AMD EPYC).", "search for a reaction's path, with the learned potential OrbMol-v2, 2 runs (26 atoms): 702 to 721 s each on 16 vCPUs (Intel Xeon).", "ωB97X-D3(BJ) saddle search and vibrations, and single points in four functionals, in PySCF (26 atoms): 2,697 s on 16 vCPUs (AMD EPYC)."]}